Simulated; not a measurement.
{"material": "I-42d CuAlTe₂(001) on Fd-3m ZnGa₂O₄(100)", "family": "junctions of semiconductors and insulators", "design": {"substrate": "ZnGa2O4", "film": "CuAlTe2", "fit": 1}, "method": "One abrupt interface between two stoichiometric slabs in vacuum, at 0 K, with the film strained to the substrate. Indices are on the axes of each space group's standard setting. Each crystal was relaxed beforehand in r²SCAN+rVV10 in VASP. The learned potential PET-MAD ranked its faces and endings, and with D3 chose the arrangement, and but for magnetic metals and some other magnets set the film's thinning and inner displacements and each slab's far face, which DFT holds as they are. r²SCAN+rVV10 in our DFT code (PAW, 480 eV, dipole correction) relaxed up to 6 Å on each side of the interface, and the same atoms of each slab alone, for up to three pairs of endings. The values are those of the pair with the highest work of separation less the cost of its two cuts, which is the potential's less what the bare slabs gain in DFT. Band edges are those of the unstrained bulk crystals in HSE06, plus any spin–orbit shift from r²SCAN in VASP, lined up by the atoms' potentials in each slab's middle, and followed to the interface along any field there.", "check_against_measurements": {"summary": "The valence offsets were compared with published measurements on 103 pairs, whatever face was measured, and the conduction offsets on 40, many of them derived from measured gaps. They were 0.91 and 0.93 eV off (root mean square). Half of the valence offsets were within 0.38 eV, but 19 missed by over 1 eV, and the worst by 3.9 eV. Sorted afterwards, those with a face that is said to be made neutral by a partly filled plane, or with a warning of a field, did no better than predicting no change, and those with a gap of over 6 eV were about 1.2 eV off. The work and the dipole are unchecked. About a fifth of the library was added after this comparison: most of its magnets, ordered alloys and semimetals, every crystal of over 24 atoms, and those with Pr, Nd or a noble gas.", "properties": {"valence offset": {"bar": "missed, with a mean error in a change of 0.92 eV, against a bar of 0.35 and 1.76 for predicting no change", "least_change_taken_as_resolved": "0.95 eV"}, "conduction offset": {"bar": "missed, with a mean error in a change of 0.70 eV, against a bar of 0.35 and 1.42 for predicting no change", "least_change_taken_as_resolved": "0.95 eV"}}}, "known_limit": "Our DFT code often warns that a k-mesh, which is shifted off Γ, lacks the crystal's symmetry. For 107 bulk crystals with that warning, the HSE06 gaps were within 0.1 eV of VASP's. Its effect on the slabs is untested.", "warnings": ["Nothing tests how far the two crystals would react in time, or whether this interface could be grown. Other faces, endings or oxygen contents can give very different values."], "caution": "Some of these results are doubtful; see the notes after them.", "substrate": {"formula": "ZnGa2O4", "space_group": "Fd-3m", "lattice_lengths_A": [8.322, 8.322, 8.322], "face": "(100)", "cells_in_the_ending": 1, "outer_planes_before_relaxing": "GaO₂, Zn at 1.1 Å, Ga₂O₄ at 2.2 Å (the cut goes through a plane of Ga₂O₄, and leaves it partly filled, with GaO₂)", "on_the_relaxed_bare_face": "each element's outermost atom lies at a depth of 0.0 Å for O, 0.4 Å for Ga and 1.0 Å for Zn", "hse06_gap_eV": 4.42, "r2scan_rvv10_gap_without_spin_orbit_coupling_eV": 3.2, "spin_orbit_coupling_included": true, "bare_ionisation_energy_eV": 9.75, "bare_electron_affinity_eV": 5.33}, "film": {"formula": "CuAlTe2", "space_group": "I-42d", "lattice_lengths_A": [6.017, 6.017, 11.96], "face": "(001)", "cells_in_the_ending": 1, "outer_planes_before_relaxing": "Te, CuAl at 1.5 Å, Te₂ at 3.0 Å (the cut goes through a plane of Te₂, and leaves it partly filled, with Te)", "on_the_relaxed_bare_face": "each element's outermost atom lies at a depth of 0.0 Å for Te, 2.0 Å for Cu and 2.1 Å for Al", "note": "The lattice lengths are the unstrained crystal's, and the bare levels the strained film's.", "hse06_gap_eV": 2.11, "r2scan_rvv10_gap_without_spin_orbit_coupling_eV": 1.69, "spin_orbit_coupling_included": true, "bare_ionisation_energy_eV": 5.92, "bare_electron_affinity_eV": 3.81}, "fit": "1 cell of CuAlTe₂(001) on 1 of ZnGa₂O₄(100), with [010] along [011], in 34.6 Å² and 91 atoms; the film is strained by −2.2% and −2.2% in the plane and +2.9% along its normal", "values": {"valence_offset_eV": 4.25, "conduction_offset_eV": 1.95, "work_of_separation_J_per_m2": 2.17, "shortest_distance_across_A": 1.8, "interface_dipole_eV": 0.43, "alignment": "staggered (type II), with the lower conduction edge in ZnGa₂O₄ and the higher valence edge in CuAlTe₂"}, "standard_errors": {"work_of_separation_J_per_m2": 0.01, "valence_offset_eV": 0.2, "conduction_offset_eV": 0.2, "interface_dipole_eV": 0.39}, "definitions": {"valence_offset_eV": "The film's valence edge less the substrate's.", "conduction_offset_eV": "The film's conduction edge less the substrate's.", "work_of_separation_J_per_m2": "The energy to part the interface into two relaxed slabs, with the film still strained.", "shortest_distance_across_A": "The shortest distance between an atom of the substrate and one of the film.", "interface_dipole_eV": "How far joining raises the film's levels against the substrate's, from where a common vacuum level puts them.", "standard_errors": "Rough allowances for tied endings, a field in a slab, charge in r²SCAN's bands or a semimetal's gap on the k-mesh. They aren't statistical, and leave out the method's own error."}, "search": ["the learned potential PET-MAD, with D3's dispersion, relaxed 96 placings of 2 pairs of endings, and has a work of separation of 2.24 J/m² for this one", "ZnGa₂O₄ ends, before relaxing and in one cell of its face, in GaO₂, Zn at 1.1 Å, Ga₂O₄ at 2.2 Å (the cut goes through a plane of Ga₂O₄, and leaves it partly filled, with GaO₂)", "CuAlTe₂ ends, before relaxing and in one cell of its face, in Te, CuAl at 1.5 Å, Te₂ at 3.0 Å (the cut goes through a plane of Te₂, and leaves it partly filled, with Te)"], "other_endings": ["in the same DFT with ZnGa₂O₄ ending in another arrangement of the same planes, which ranks 0.00 J/m² behind: valence offset +4.22 eV, conduction offset +1.91 eV, dipole +1.09 eV and work of separation 2.15 J/m², with a bare ionisation energy of 9.05 eV for ZnGa₂O₄ and Al–O nearest across (its joined cell's furthest atom, of O, moved 2.47 Å; less sure, for a field in a slab, charge in r²SCAN's own bands, a rearranged joined cell, the start of a reaction or of mixing and a slab that may have changed form)", "another pair of endings ties with the first, in this ranking or in the potential's alone, so its values could have come first"], "bonding": "shortest distance across 1.80 Å (Al–O, the film's atom first); contacts within 1.17 times their covalent radii and 0.7 Å of both atoms' shortest: Al–O 5.8 per nm² at 1.80–1.84 Å, Te–Ga 5.8 per nm² at 2.57–2.76 Å", "structure": {"cell_A": [[5.885, 0.0, 0.0], [0.0, 5.885, 0.0], [0.0, 0.0, 56.0]], "symbols": "O O Ga Zn O O Ga Ga O O Zn O O Ga Ga O O Zn O O Ga Ga O O Zn O O Ga Ga O O Zn O O Ga Ga O O Zn O O Ga Ga O O Zn O O Ga Ga O O Zn O O Ga Ga O O Zn Ga O O Te Cu Al Te Te Cu Al Te Te Cu Al Te Te Cu Al Te Te Cu Al Te Te Cu Al Te Te Cu Al Te", "substrate_atoms": 63, "positions_from_the_learned_potential_A": [[4.22, 3.88, 7.39], [1.43, 2.68, 7.37], [5.84, 3.44, 7.74], [2.92, 3.0, 8.43], [5.83, 1.24, 9.53], [0.06, 4.54, 9.48], [4.43, 5.83, 9.68], [1.42, 0.06, 9.73], [2.9, 4.62, 9.74], [2.95, 1.31, 9.66], [0.01, 2.87, 10.66], [1.61, 0.03, 11.67], [4.27, 5.87, 11.64], [2.96, 1.48, 11.69], [2.93, 4.42, 11.71], [4.28, 2.95, 11.79], [1.61, 2.94, 11.79], [5.87, 0.0, 12.78], [2.94, 4.28, 13.69], [2.94, 1.61, 13.69], [1.47, 2.94, 13.78], [4.41, 2.94, 13.78], [-0.0, 1.61, 13.88], [-0.0, 4.28, 13.88], [2.94, -0.0, 14.82], [4.55, 2.94, 15.77], [1.34, 2.94, 15.77], [-0.0, 4.41, 15.86], [-0.0, 1.47, 15.86], [1.34, -0.0, 15.96], [4.55, -0.0, 15.96], [2.94, 2.94, 16.9], [-0.0, 1.34, 17.85], [-0.0, 4.55, 17.85], [4.41, -0.0, 17.94], [1.47, -0.0, 17.94], [2.94, 4.55, 18.04], [2.94, 1.34, 18.04], [0.0, 2.94, 18.98], [1.61, -0.0, 19.93], [4.28, -0.0, 19.93], [2.94, 1.47, 20.02], [2.94, 4.41, 20.02], [4.28, 2.94, 20.12], [1.61, 2.94, 20.12], [0.0, 5.83, 21.02], [2.94, 4.27, 22.04], [2.94, 1.61, 22.03], [1.47, 2.96, 22.08], [4.42, 2.94, 22.07], [0.02, 1.59, 22.12], [0.01, 4.27, 22.25], [3.02, 5.88, 23.14], [4.57, 2.85, 24.09], [1.27, 2.87, 24.11], [5.82, 4.39, 24.26], [0.01, 1.36, 24.01], [1.4, 0.02, 24.41], [4.63, 0.01, 24.26], [2.95, 2.78, 25.09], [1.9, 5.77, 26.28], [2.88, 4.2, 26.45], [2.42, 1.6, 26.71], [2.93, 4.53, 48.63], [2.13, 3.31, 46.64], [3.95, 5.22, 46.51], [0.08, 4.17, 45.24], [2.89, 1.33, 45.2], [1.5, 5.65, 43.69], [4.49, 2.7, 43.65], [2.99, 4.23, 42.13], [0.06, 1.18, 42.12], [4.47, 5.64, 40.59], [1.53, 2.7, 40.59], [3.05, 1.24, 39.05], [0.0, 4.17, 39.05], [4.46, 2.71, 37.51], [1.52, 5.65, 37.51], [0.05, 1.29, 35.98], [3.0, 4.12, 35.97], [1.53, 2.7, 34.44], [4.47, 5.64, 34.44], [0.11, 4.18, 32.9], [2.95, 1.22, 32.9], [1.39, 5.74, 31.33], [4.52, 2.65, 31.34], [2.86, 4.12, 29.95], [0.29, 1.5, 29.75], [4.69, 5.55, 29.14], [2.05, 3.08, 27.63], [5.72, 4.44, 27.08]], "relaxed_positions_A": [[4.22, 3.88, 7.39], [1.43, 2.68, 7.37], [5.84, 3.44, 7.74], [2.92, 3.0, 8.43], [5.83, 1.24, 9.53], [0.06, 4.54, 9.48], [4.43, 5.83, 9.68], [1.42, 0.06, 9.73], [2.9, 4.62, 9.74], [2.95, 1.31, 9.66], [0.01, 2.87, 10.66], [1.61, 0.03, 11.67], [4.27, 5.87, 11.64], [2.96, 1.48, 11.69], [2.93, 4.42, 11.71], [4.28, 2.95, 11.79], [1.61, 2.94, 11.79], [5.87, 0.0, 12.78], [2.94, 4.28, 13.69], [2.94, 1.61, 13.69], [1.47, 2.94, 13.78], [4.41, 2.94, 13.78], [0.0, 1.61, 13.88], [0.0, 4.28, 13.88], [2.94, 0.0, 14.82], [4.55, 2.94, 15.77], [1.34, 2.94, 15.77], [0.0, 4.41, 15.86], [0.0, 1.47, 15.86], [1.34, 0.0, 15.96], [4.55, 0.0, 15.96], [2.94, 2.94, 16.9], [0.0, 1.34, 17.85], [0.0, 4.55, 17.85], [4.41, 0.0, 17.94], [1.47, 0.0, 17.94], [2.94, 4.55, 18.04], [2.94, 1.34, 18.04], [0.0, 2.94, 18.98], [1.61, 0.0, 19.93], [4.28, 0.0, 19.93], [2.94, 1.47, 20.02], [2.94, 4.41, 20.02], [4.28, 2.94, 20.12], [1.61, 2.94, 20.12], [0.0, 5.82, 21.05], [2.94, 4.27, 22.02], [2.94, 1.61, 22.01], [1.47, 2.96, 22.1], [4.42, 2.94, 22.09], [0.02, 1.59, 22.11], [0.0, 4.26, 22.24], [3.0, 5.88, 23.16], [4.56, 2.83, 24.07], [1.28, 2.86, 24.09], [5.81, 4.37, 24.32], [0.01, 1.35, 24.01], [1.41, 0.01, 24.4], [4.63, -0.01, 24.22], [2.95, 2.78, 25.12], [1.9, 5.77, 26.31], [2.85, 4.18, 26.46], [2.44, 1.6, 26.69], [2.93, 4.56, 48.61], [2.13, 3.34, 46.62], [3.95, 5.25, 46.49], [0.09, 4.2, 45.22], [2.89, 1.36, 45.18], [1.5, 5.68, 43.67], [4.49, 2.72, 43.64], [2.99, 4.26, 42.11], [0.06, 1.21, 42.11], [4.47, 5.67, 40.57], [1.53, 2.73, 40.57], [3.05, 1.27, 39.03], [0.0, 4.19, 39.03], [4.47, 2.74, 37.5], [1.53, 5.68, 37.5], [0.05, 1.32, 35.96], [3.0, 4.15, 35.96], [1.53, 2.73, 34.42], [4.47, 5.67, 34.42], [0.11, 4.21, 32.88], [2.95, 1.25, 32.88], [1.4, 5.77, 31.34], [4.53, 2.69, 31.34], [2.88, 4.18, 29.93], [0.3, 1.53, 29.72], [4.67, 5.62, 29.12], [2.04, 3.05, 27.67], [5.7, 4.47, 27.07]], "largest_force_eV_per_A": 0.012}, "notes_on_the_results": {"warnings": ["ZnGa₂O₄'s bare levels, and so the dipole, are those of its partly filled plane, and may be far from a real surface's. So may the line-up, where the crystals hardly bond.", "CuAlTe₂'s bare levels, and so the dipole, are those of its partly filled plane, and may be far from a real surface's. So may the line-up, where the crystals hardly bond.", "In r²SCAN's narrower gaps the two crystals' bands overlap, so charge that passes between them may make the offsets too small.", "In the joined cell, through much of the slab of CuAlTe₂, some distances between neighbours have changed by about 0.6 Å beyond any strain, so it may no longer have the structure that is named."]}, "run_times": ["structure search with the learned potential PET-MAD and D3 (91 atoms): 257 s on 16 vCPUs (Intel Xeon).", "r²SCAN+rVV10 potentials and edges of a bulk crystal in our DFT code, 2 runs (8 to 14 atoms): 4 to 8 s each on 16 vCPUs (AMD EPYC).", "HSE06 band edges of a bulk crystal in our DFT code, 2 runs (8 to 14 atoms): 17 to 18 s each on 16 vCPUs (AMD EPYC, Intel Xeon).", "r²SCAN+rVV10 relaxation of a slab in our DFT code, 5 runs (28 to 91 atoms): 42 to 493 s each on 16 vCPUs (AMD EPYC).", "r²SCAN+rVV10 single point of a slab in our DFT code, 5 runs (28 to 91 atoms): 24 to 139 s each on 16 vCPUs (AMD EPYC)."]}